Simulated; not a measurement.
{"formula": "GeNb3O6", "space_group": "P6_3/mcm", "property": "phonon spectrum", "method": {"name": "harmonic phonons by finite displacements in r²SCAN", "program": "Our DFT code for the forces and phonopy 4.13 for the interpolation, with our own scripts for the force constants and sums", "known_error": "In our tests of r²SCAN, 11 of 136 crystals with a measured structure had an imaginary mode, and in 7 crystals whose lowest mode was at 20i to 73i cm⁻¹, VASP's lay within 9 cm⁻¹ of it."}, "notes": ["The force constants are from frozen waves at 4 distinct wavevectors, on a superlattice that is at least 10 Å across.", "The electrons are smeared by 0.15 eV, which weakens any anomaly that comes from the Fermi surface.", "The zone's boundary is listed only where a wave doubles the cell.", "In a metal an imaginary mode can depend on the functional: in our test on a compound without moments, one of about 70i cm⁻¹ in r²SCAN was a real 75 in PBEsol.", "The k-points can move a metal's low modes far: in our tests a denser mesh raised one by half in one metal, and made a large imaginary one real in another.", "The dispersion's lines are in the reciprocal axes of the conventional cell, and run from Γ up to the wave that doubles the primitive cell. A point with * is interpolated, which is least sure for the lowest branches, and can make a real mode imaginary.", "A negative frequency is an imaginary one."], "caution": "Some of these results are doubtful; see the notes after them.", "values": {"has_imaginary_modes": true, "most_imaginary_frequency_cm-1": -120, "most_imaginary_at": "Γ", "highest_frequency_cm-1": 665, "optical_frequencies_at_gamma_cm-1": [-120, -44, -44, -41, -41, 32, 32, 45, 110, 159, 159, 159, 159, 221, 223, 233, 246, 334, 334, 335, 335, 344, 344, 398, 398, 423, 423, 425, 425, 429, 429, 432, 436, 436, 440, 440, 441, 443, 445, 450, 451, 451, 452, 464, 476, 476, 476, 481, 481, 540, 540, 559, 562, 562, 606, 620, 665], "frequencies_at_zone_boundary_cm-1": {"M": [-116, -53, -48, -34, 12, 50, 88, 131, 134, 157, 169, 173, 184, 186, 218, 222, 223, 224, 249, 251, 258, 258, 333, 333, 365, 378, 379, 379, 402, 404, 408, 410, 414, 418, 423, 427, 433, 438, 441, 445, 445, 446, 447, 447, 450, 461, 462, 467, 487, 503, 519, 529, 537, 550, 555, 559, 565, 577, 580, 598], "L": [-89, -89, -44, -44, 43, 43, 110, 110, 146, 146, 172, 172, 185, 185, 221, 221, 224, 224, 250, 250, 258, 258, 333, 333, 378, 378, 379, 379, 392, 392, 409, 409, 422, 422, 426, 426, 431, 431, 444, 444, 444, 444, 447, 447, 453, 453, 467, 467, 494, 494, 523, 523, 547, 547, 554, 554, 572, 572, 591, 591], "A": [-75, -75, -42, -42, -42, -42, 23, 23, 23, 23, 75, 75, 159, 159, 159, 159, 222, 222, 241, 241, 334, 334, 334, 334, 370, 370, 370, 370, 423, 423, 423, 423, 431, 431, 431, 431, 438, 438, 442, 442, 449, 449, 449, 449, 451, 451, 470, 470, 478, 478, 478, 478, 552, 552, 552, 552, 574, 574, 651, 651]}, "dispersion_cm-1": {"(ζ, 0, 0)": {"ζ = 0": [-120, -44, -44, -41, -41, 0, 0, 0, 32, 32, 45, 110, 159, 159, 159, 159, 221, 223, 233, 246, 334, 334, 335, 335, 344, 344, 398, 398, 423, 423, 425, 425, 429, 429, 432, 436, 436, 440, 440, 441, 443, 445, 450, 451, 451, 452, 464, 476, 476, 476, 481, 481, 540, 540, 559, 562, 562, 606, 620, 665], "ζ = 1/4*": [-116, -49, -41, -30, -24, 20, 51, 89, 98, 103, 148, 149, 183, 184, 192, 192, 194, 199, 221, 235, 312, 312, 331, 333, 360, 380, 397, 398, 401, 404, 409, 415, 424, 425, 429, 430, 433, 436, 437, 438, 441, 444, 451, 456, 457, 461, 462, 464, 482, 488, 494, 498, 539, 546, 556, 560, 572, 586, 614, 633], "ζ = 1/2": [-116, -53, -48, -34, 12, 50, 88, 131, 134, 157, 169, 173, 184, 186, 218, 222, 223, 224, 249, 251, 258, 258, 333, 333, 365, 378, 379, 379, 402, 404, 408, 410, 414, 418, 423, 427, 433, 438, 441, 445, 445, 446, 447, 447, 450, 461, 462, 467, 487, 503, 519, 529, 537, 550, 555, 559, 565, 577, 580, 598]}, "(ζ, ζ, 0)": {"ζ = 0": [-120, -44, -44, -41, -41, 0, 0, 0, 32, 32, 45, 110, 159, 159, 159, 159, 221, 223, 233, 246, 334, 334, 335, 335, 344, 344, 398, 398, 423, 423, 425, 425, 429, 429, 432, 436, 436, 440, 440, 441, 443, 445, 450, 451, 451, 452, 464, 476, 476, 476, 481, 481, 540, 540, 559, 562, 562, 606, 620, 665], "ζ = 1/3*": [-117, -55, -32, -32, 32, 32, 126, 126, 157, 157, 184, 189, 189, 192, 194, 194, 199, 200, 290, 291, 291, 292, 292, 295, 379, 381, 388, 396, 401, 401, 406, 406, 414, 414, 422, 424, 424, 424, 425, 440, 440, 453, 453, 456, 456, 459, 459, 462, 506, 506, 518, 518, 543, 554, 555, 555, 567, 570, 570, 590], "ζ = 1/2": [-116, -53, -48, -34, 12, 50, 88, 131, 134, 157, 169, 173, 184, 186, 218, 222, 223, 224, 249, 251, 258, 258, 333, 333, 365, 378, 379, 379, 402, 404, 408, 410, 414, 418, 423, 427, 433, 438, 441, 445, 445, 446, 447, 447, 450, 461, 462, 467, 487, 503, 519, 529, 537, 550, 555, 559, 565, 577, 580, 598]}, "(0, 0, ζ)": {"ζ = 0": [-120, -44, -44, -41, -41, 0, 0, 0, 32, 32, 45, 110, 159, 159, 159, 159, 221, 223, 233, 246, 334, 334, 335, 335, 344, 344, 398, 398, 423, 423, 425, 425, 429, 429, 432, 436, 436, 440, 440, 441, 443, 445, 450, 451, 451, 452, 464, 476, 476, 476, 481, 481, 540, 540, 559, 562, 562, 606, 620, 665], "ζ = 1/4*": [-108, -44, -44, -41, -41, -14, 12, 12, 29, 29, 39, 101, 159, 159, 159, 159, 221, 222, 236, 245, 334, 334, 334, 334, 352, 352, 390, 390, 423, 423, 424, 424, 430, 430, 433, 433, 434, 441, 442, 443, 445, 445, 450, 450, 451, 452, 466, 474, 477, 477, 480, 480, 544, 544, 559, 559, 563, 591, 635, 662], "ζ = 1/2": [-75, -75, -42, -42, -42, -42, 23, 23, 23, 23, 75, 75, 159, 159, 159, 159, 222, 222, 241, 241, 334, 334, 334, 334, 370, 370, 370, 370, 423, 423, 423, 423, 431, 431, 431, 431, 438, 438, 442, 442, 449, 449, 449, 449, 451, 451, 470, 470, 478, 478, 478, 478, 552, 552, 552, 552, 574, 574, 651, 651]}}, "density_of_states": {"bin_width_cm-1": 40, "percent_of_modes": [2, 2, 3, 3, 8, 7, 2, 3, 3, 8, 17, 15, 6, 6, 5, 2, 0], "percent_imaginary": 7.9}, "mean_frequency_cm-1": null, "zero_point_energy_meV_per_atom": null, "vibrational_entropy_J_per_K_mol_atoms": null, "isochoric_heat_capacity_J_per_K_mol_atoms": null}, "structure": {"cell": {"a": 5.083, "c": 11.855}, "sites": [["Ge", "2b", 0, 0, 0], ["Nb", "2a", 0, 0, 0.25], ["Nb", "4c", "1/3", "2/3", 0.25], ["O", "12k", 0.3281, 0, 0.1448]], "relaxed_in": "r²SCAN", "starting_structure": "a guess, made by putting other elements into a known structure and scaling its cell"}, "ground_state": {"method": "r²SCAN", "program": "our DFT code", "energy_above_hull_meV_per_atom": 294, "magnetic_order": "none"}, "notes_on_the_results": {"notes": ["The imaginary modes weren't calculated again with more k-points, although too few can make one where the bands are steep.", "There are imaginary modes at 4 of the 4 wavevectors that were calculated. The lowest calculated mode is 120i cm⁻¹ at Γ. It has 69% of its kinetic energy on Ge, 17% on O and 14% on Nb, and moves the atoms mostly along c. Ge moves furthest. So the crystal, as calculated, would distort at 0 K, unless zero-point motion prevents it. Heat can make such a structure stable, which harmonic phonons can't show.", "The sums over the modes don't count as values, since they need every mode to be real. With every imaginary mode, which is 7.9% of all, taken as a real one of the same size, the sums over the zone give a mean frequency of 346 cm⁻¹, a zero-point energy of 64.3 meV per atom, and at 298 K an entropy of 20.9 and a heat capacity of 19.3 J/(K·mol of atoms). The lowest gap in the spectrum runs from 335 to 344 cm⁻¹.", "It's calculated as a metal, without LO–TO splitting, so if the real crystal has a gap, the top of each band of modes may be too low."]}, "run_times": {"this_property": ["Our DFT code, r²SCAN single point (20 atoms, 256 k-points): 31 s on 4 vCPUs (AMD EPYC).", "Our DFT code, r²SCAN single point, 33 runs: from 33 s (20 atoms, 256 k-points) to 3.4 min (40 atoms, 128 k-points) on 16 vCPUs (AMD EPYC), summing to 42 min.", "phonopy, phonon spectrum and thermal properties from given force constants (20 atoms): 2 s on 4 vCPUs (AMD EPYC).", "phonopy, phonon density of states from given force constants (20 atoms): 2 s on 4 vCPUs (AMD EPYC).", "phonopy, phonon dispersion from given force constants (20 atoms): 1 s on 4 vCPUs (AMD EPYC).", "Together these used 11 vCPU-hours."]}}